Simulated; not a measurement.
{"series": "Selective deposition: each precursor on a layer of APTES [(3-aminopropyl)triethoxysilane] on methylated amorphous SiO₂ (a model of SiOCH), with 2.8 Si–CH₃ and 1.4 OH per nm²", "what_changes": "the precursor", "about": "These values are gathered from the members' own records, and the series may have further members that aren't given here. A pair of members is compared in the methods that have both. The methods disagree on it if two put it in opposite orders, each by more than any stated margin, and it's otherwise too close to tell if one is within that margin. Signs are counted likewise. A percentage is null where the mean size is within the margin. Agreement between methods doesn't show that they're right.", "quantities": [{"quantity": "the whole precursor's adsorption energy on the full layer, in eV", "methods_and_checks": ["Plane-wave PAW DFT on slabs in the DFT code. Learned potentials proposed the structures, r²SCAN+rVV10 converged them, and any other method is a single point on those. Energies have no zero-point terms. Each member has the fastest of its searched reactions, by transition-state theory at 250 °C and 10 Pa, so the sort can change along the series. A product can fall back until its by-product leaves, or until a further step uses it up, which is assumed to take a second. An H atom that splits off an arriving molecule on a metal is assumed not to return. The layer is one packing in a small periodic cell, on an ideal slab, and a missing molecule repeats in every cell. A real layer has a range of gaps, and boundaries and dirt, and can spread aside to make room. A co-reactant can also change it, as by hydrolysing a silane's remaining ligands. So these numbers don't say whether a real film grows. No barrier in a layer has been checked against a measurement. Forty cases on layers were searched again, from another seed and with twice the effort. In r²SCAN+rVV10, 76 bound states moved by 0.06 eV on average (5% of the binding), and three were lower by 0.2 to 0.9 eV. 126 reactions' tops moved by 0.15 eV (13% of their mean distance from the gas's level): 12 were lower by 0.2 to 1.3 eV, and 14 higher by 0.2 to 1.0. So the fastest rate at 250 °C moved over a hundredfold on 17 of 75 faces. Both searches share their potentials and their rules for sites, and can miss the same path. These are calculated steps on ideal slabs, and no forecast of whether or where a film grows, even where the methods agree. A rule that we built on such steps called 22 of 50 published cases of selective deposition rightly (44%), where always saying “no selectivity” gets 25."], "members": [{"member": "Ru(EtCp)₂ [bis(ethylcyclopentadienyl)ruthenium]", "r²SCAN+rVV10": -0.81, "rev-vdW-DF2": -0.75, "optB88-vdW": -1.13, "HSE06-D3(BJ)": -0.92, "ωB97M-V": -0.94}, {"member": "Ru(tmm)(CO)₃ [tricarbonyl(trimethylenemethane)ruthenium]", "r²SCAN+rVV10": -0.66, "rev-vdW-DF2": -0.6, "optB88-vdW": -0.88, "HSE06-D3(BJ)": -0.73, "ωB97M-V": -0.71}], "agreement": {"margin": 0.1, "all methods": {"on_each_member's_sign": {"agree": 2, "disagree": 0}, "on_each_pair's_order": {"agree": 1, "disagree": 0}}, "rev-vdW-DF2 against r²SCAN+rVV10": {"on_each_member's_sign": {"agree": 2, "disagree": 0}, "on_each_pair's_order": {"agree": 1, "disagree": 0}, "mean_difference": 0.06, "mean_absolute_difference_as_percent_of_the_mean_size": 8.2, "mean_absolute_difference_in_changes_between_members_as_percent_of_their_mean_size": 0.0}, "optB88-vdW against r²SCAN+rVV10": {"on_each_member's_sign": {"agree": 2, "disagree": 0}, "on_each_pair's_order": {"agree": 1, "disagree": 0}, "mean_difference": -0.27, "mean_absolute_difference_as_percent_of_the_mean_size": 36.7, "mean_absolute_difference_in_changes_between_members_as_percent_of_their_mean_size": 66.7}, "HSE06-D3(BJ) against r²SCAN+rVV10": {"on_each_member's_sign": {"agree": 2, "disagree": 0}, "on_each_pair's_order": {"agree": 1, "disagree": 0}, "mean_difference": -0.09, "mean_absolute_difference_as_percent_of_the_mean_size": 12.2, "mean_absolute_difference_in_changes_between_members_as_percent_of_their_mean_size": 26.7}, "ωB97M-V against r²SCAN+rVV10": {"on_each_member's_sign": {"agree": 2, "disagree": 0}, "on_each_pair's_order": {"agree": 1, "disagree": 0}, "mean_difference": -0.09, "mean_absolute_difference_as_percent_of_the_mean_size": 12.2, "mean_absolute_difference_in_changes_between_members_as_percent_of_their_mean_size": 53.3}}}, {"quantity": "the energy of the fastest reaction's top on the full layer, from the reactants, in eV", "methods_and_checks": ["Plane-wave PAW DFT on slabs in the DFT code. Learned potentials proposed the structures, r²SCAN+rVV10 converged them, and any other method is a single point on those. Energies have no zero-point terms. Each member has the fastest of its searched reactions, by transition-state theory at 250 °C and 10 Pa, so the sort can change along the series. A product can fall back until its by-product leaves, or until a further step uses it up, which is assumed to take a second. An H atom that splits off an arriving molecule on a metal is assumed not to return. The layer is one packing in a small periodic cell, on an ideal slab, and a missing molecule repeats in every cell. A real layer has a range of gaps, and boundaries and dirt, and can spread aside to make room. A co-reactant can also change it, as by hydrolysing a silane's remaining ligands. So these numbers don't say whether a real film grows. No barrier in a layer has been checked against a measurement. Forty cases on layers were searched again, from another seed and with twice the effort. In r²SCAN+rVV10, 76 bound states moved by 0.06 eV on average (5% of the binding), and three were lower by 0.2 to 0.9 eV. 126 reactions' tops moved by 0.15 eV (13% of their mean distance from the gas's level): 12 were lower by 0.2 to 1.3 eV, and 14 higher by 0.2 to 1.0. So the fastest rate at 250 °C moved over a hundredfold on 17 of 75 faces. Both searches share their potentials and their rules for sites, and can miss the same path. These are calculated steps on ideal slabs, and no forecast of whether or where a film grows, even where the methods agree. A rule that we built on such steps called 22 of 50 published cases of selective deposition rightly (44%), where always saying “no selectivity” gets 25."], "members": [{"member": "Ru(EtCp)₂ [bis(ethylcyclopentadienyl)ruthenium]", "note": "[C₇H₁₇NO₂Si]H* + Ru(EtCp)₂ → [C₇H₁₇NO₂Si]Ru(EtCp)* + EtCpH, where the inhibitor's group is in square brackets.", "r²SCAN+rVV10": 1.42, "rev-vdW-DF2": 1.36, "optB88-vdW": 1.02, "HSE06-D3(BJ)": 1.62, "ωB97M-V": 1.84}, {"member": "Ru(tmm)(CO)₃ [tricarbonyl(trimethylenemethane)ruthenium]", "note": "[C₇H₁₈NO₂Si]* + Ru(tmm)(CO)₃ → [C₇H₁₈NO₂Si]Ru(tmm)(CO)₂* + CO, where the inhibitor's group is in square brackets.", "r²SCAN+rVV10": 1.18, "rev-vdW-DF2": 1.22, "optB88-vdW": 0.94, "HSE06-D3(BJ)": 1.24, "ωB97M-V": 1.14}], "agreement": {"margin": 0.1, "all methods": {"on_each_member's_sign": {"agree": 2, "disagree": 0}, "on_each_pair's_order": {"agree": 0, "disagree": 0, "too_close_to_tell": 1}}, "rev-vdW-DF2 against r²SCAN+rVV10": {"on_each_member's_sign": {"agree": 2, "disagree": 0}, "on_each_pair's_order": {"agree": 1, "disagree": 0}, "mean_difference": -0.01, "mean_absolute_difference_as_percent_of_the_mean_size": 3.8, "mean_absolute_difference_in_changes_between_members_as_percent_of_their_mean_size": 41.7}, "optB88-vdW against r²SCAN+rVV10": {"on_each_member's_sign": {"agree": 2, "disagree": 0}, "on_each_pair's_order": {"agree": 0, "disagree": 0, "too_close_to_tell": 1}, "mean_difference": -0.32, "mean_absolute_difference_as_percent_of_the_mean_size": 24.6, "mean_absolute_difference_in_changes_between_members_as_percent_of_their_mean_size": 66.7}, "HSE06-D3(BJ) against r²SCAN+rVV10": {"on_each_member's_sign": {"agree": 2, "disagree": 0}, "on_each_pair's_order": {"agree": 1, "disagree": 0}, "mean_difference": 0.13, "mean_absolute_difference_as_percent_of_the_mean_size": 10.0, "mean_absolute_difference_in_changes_between_members_as_percent_of_their_mean_size": 58.3}, "ωB97M-V against r²SCAN+rVV10": {"on_each_member's_sign": {"agree": 2, "disagree": 0}, "on_each_pair's_order": {"agree": 1, "disagree": 0}, "mean_difference": 0.19, "mean_absolute_difference_as_percent_of_the_mean_size": 17.7, "mean_absolute_difference_in_changes_between_members_as_percent_of_their_mean_size": 191.7}}}]}